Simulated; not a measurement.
{"formula": "CsTlTiO3", "space_group": "Cmcm", "property": "band gap", "method": {"name": "HSE06, without phonons or spin–orbit coupling, but for the values that name the coupling", "program": "dft"}, "notes": ["HSE06's band edges were sought on its k-mesh, at points where the ground state's bands lie at or near their edges, and where its own levels pointed to a narrower gap. So a place that symmetry doesn't fix is usually taken from those bands, and is only rough.", "The change that spin–orbit coupling makes to the gap is from HSE06 made self-consistent with it.", "Coordinates of k are in the reciprocal axes of the conventional cell."], "structure": {"cell": {"a": 5.77, "b": 15.424, "c": 5.459}, "sites": [["Cs", "4c", 0, 0.2448, 0.25], ["Tl", "4c", 0, 0.5852, 0.25], ["Ti", "4c", 0, 0.9579, 0.25], ["O", "4c", 0, 0.8452, 0.25], ["O", "8e", 0.2179, 0, 0]], "relaxed_in": "r²SCAN", "starting_structure": "a guess, made by putting other elements into another crystal's structure, and relaxing or resizing it with learned potentials"}, "values": {"band_gap_eV": 4.04, "gap_type": "indirect", "valence_top_at": "near k = (0.45, 0.15, 0.35)", "conduction_bottom_at": "zone-boundary point k = (0, 1, 0)", "least_direct_gap_eV": 4.45, "least_direct_gap_at": "near k = (0.44, 0, 0)", "band_gap_with_spin_orbit_eV": 3.97, "least_direct_gap_with_spin_orbit_eV": 4.33}, "ground_state": {"method": "r²SCAN", "program": "dft", "energy_above_hull_meV_per_atom": 2, "band_gap_eV": 3.19, "band_gap_with_spin_orbit_eV": 3.14, "magnetic_order": "none"}, "notes_on_the_results": {"on_the_method": {"known_error": "In our tests on 35 oxides of early transition metals to which it gave over 4 eV, HSE06's gap was always wider than the measured one, mostly an edge of absorption, by 1.0 eV on average."}}, "run_times": {"this_property": ["HSE06 single point with band energies, 2 runs (12 atoms): 7 s (3×3×3 k-mesh, bands at 3 k-points) and 19 s (24 k-points, bands at 4 k-points) on 16 vCPUs.", "HSE06+SOC single point with band energies (12 atoms, 3×3×3 k-mesh, bands at 3 k-points): 47 s on 16 vCPUs (AMD EPYC).", "Together these used 19 vCPU-minutes."]}}